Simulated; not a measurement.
{"material": "AlN with Sr on 16.7% of the cation sites and Zr on 16.7% of the cation sites, stress-free", "wanted": "its permittivity, stiffness and piezoelectric constants", "series": ["AlN with 8 X on cation sites and 8 Zr on cation sites, in a cell of 48 formula units, stress-free: the element X changes", "AlN with 8 Sr on cation sites and 8 X on cation sites, in a cell of 48 formula units, stress-free: the element X changes", "AlN with n Sr on cation sites and n Zr on cation sites, in a cell of 48 formula units, stress-free: the number n changes"], "method": "Plane-wave PAW DFT, at 0 K, in a neutral periodic cell of 48 formula units, Al32Sr8Zr8N48, with a smooth cutoff centred at 570 eV. Structures were searched with the learned potential PET-MAD, and relaxed on the forces of r²SCAN+rVV10. The cations are in one fixed quasi-random arrangement. The cell's a and c are relaxed, and it keeps its hexagonal shape.", "phases": {"wurtzite": {"not_found": "It had 1 of its 24 columns turn over. It ended with a mean buckling of 0.58 Å, 0 columns flat, and its atoms 0.25 Å rms sideways from their sites."}}, "run_times": ["one phase's search with PET-MAD, and its r²SCAN+rVV10 relaxations, 2 runs (96 atoms): 237 to 258 s each on 8 vCPUs (AMD EPYC, Intel Xeon)."]}